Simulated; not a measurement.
{"subject": "a clean grain boundary", "material": "CoSi2 (fluorite)", "boundary": "Σ9 (221)[1-10] symmetric tilt boundary", "method": "Plane-wave PAW DFT in our DFT code, at 0 K, without vibrations or spin–orbit coupling. The cell is a periodic bicrystal of 84 atoms, with two equivalent boundaries about 12 Å apart. r²SCAN relaxed its atoms (to 0.01 eV/Å, from a shaken start in place of the program's test for saddles) and its third vector, with the other two held at r²SCAN's bulk lattice. The boundary's energy is the bicrystal's excess over the perfect crystal, on the same k-points in the plane. The work of separation is the energy to part one boundary into two faces in the same repeat, so it has no plastic work and no larger reconstruction. The faces are as the cut leaves them, and may keep part of the boundary. r²SCAN relaxed the faces on a coarser mesh, and their energy is on the bicrystal's. The values in PBEsol and RPBE are single points on r²SCAN's structures, scaled evenly to each method's own bulk volume. The bicrystal's mesh has 80 k-points, a Gaussian smearing of 0.15 eV is extrapolated to none, and the smooth cutoff's middle is 510 eV in r²SCAN, 450 eV in PBEsol and 450 eV in RPBE. The search for lower electronic states was on for these energies.", "search": "Potentials only proposed the structures. 718 trials, many with annealing, varied the grains' slide and the boundary's number of atoms, in repeats of up to 2 coincidence cells, at the crystal's own composition. Most ran on the learned potential NEP89, and the learned potential PET-MAD ranked the best. The first two searches, which were independent, ended on the same energy. r²SCAN relaxed 4 candidates, and this is the lowest that ended soundly, or the simplest within 0.003 J/m² plus 0.7% of it. The cut is the weakest that the potential found among 80 flat and wavy ones.", "lab_check": "Our energies of conducting compounds' boundaries have no lab check, as we found no usable measurement.", "our_tests": "These are of samples from all our crystals. Of 62 boundaries searched again, about three times as long and from other seeds, 4 fell by 3 to 5% in energy and no other by over 1%. In 30, grains 1.7 times as thick changed the energy by 1.3% on average (at most 6.5%), and the excess volume by 0.03 Å (10% of its mean). Relaxing 13 again, with no symmetry and the program's own tolerances and test for saddles, left 12 within 0.5%, while one grain of the other transformed. On six, VASP's r²SCAN was within 3% of our DFT code's in the work of separation, and in the energy within 4%, or 0.003 J/m² for a twin of 0.02.", "doubts": ["Its work of separation is an upper bound, as a larger repeat or a further search may find a weaker cut.", "Some of these results are doubtful; see the notes after them."], "geometry": {"relation": "The upper grain is the lower one turned by 180° about the boundary's normal.", "disorientation_deg": 38.9, "lower_grain's_directions": {"x": "[1-10]", "y": "[11-4]"}, "r²SCAN_lattice_constants_A": [5.316, 5.316, 5.316], "in_series": ["symmetric tilt about [1-10], at 141.1° (the tilt angle, which is 0° on (001))", "the misorientation of the (114) twin, on other planes through [1-10], at 90.0° (the plane's inclination to (114))"]}, "boundary_energy_J_m2": {"r²SCAN": 0.974, "PBEsol": 0.947, "RPBE": 0.798}, "work_of_separation_J_m2": {"r²SCAN": 2.75, "PBEsol": 2.88, "RPBE": 2.13}, "agreement": "The methods agree on the sign of the boundary's energy, and span 18% of r²SCAN's value. The methods agree on the sign of the work of separation, and span 27% of r²SCAN's value.", "r²SCAN_form": {"about": "A bond joins unlike atoms within 2.88 Å, so any between like atoms go uncounted. An atom is disturbed if its nearest shells, of twelve or more atoms, lie, as a root mean square, over a tenth of the shortest bond from their places in either grain. A hole's radius is the distance from its middle to the nearest nucleus. Counts are for one boundary.", "excess_volume_A3_per_A2": 0.09, "repeat_in_coincidence_cells": 1, "repeat's_area_A2": 42.4, "the_boundary's_plane_is": "a glide plane", "disturbed_atoms_per_nm2": 51.9, "net_bonds_missing_per_nm2": 9.4, "bonds_cut_in_separation_per_nm2": 9.4, "shortest_distances_A": {"bicrystal": {"Co–Co": 2.78, "Co–Si": 2.17, "Si–Si": 2.36}, "bulk": {"Co–Co": 3.76, "Co–Si": 2.3, "Si–Si": 2.66}}, "roomiest_hole's_radius_A": {"bicrystal": 2.41, "bulk": 2.3}}, "r²SCAN_sites": {"about": "The 12 most disturbed of the boundary's unlike sites, and then the bulk's.", "columns": ["element", "height_over_the_boundary_A", "in_each_repeat", "bonds", "shortest_bond_A", "mean_bond_A", "voronoi_volume_A3", "bader_charge_e"], "rows": [["Co", 0.6, 2, 7, 2.17, 2.25, 10.7, -1.29], ["Si", 0.82, 2, 4, 2.31, 2.36, 14.7, 0.48], ["Si", 0.24, 2, 3, 2.23, 2.24, 14.2, 0.56], ["Si", 1.07, 2, 4, 2.17, 2.22, 12.9, 0.74], ["Si", 1.99, 2, 3, 2.18, 2.24, 13.9, 0.34], ["Co", 2.1, 2, 7, 2.27, 2.33, 12.0, -0.78], ["Co", 1.35, 2, 8, 2.22, 2.3, 10.7, -1.21], ["Si", 2.72, 2, 4, 2.24, 2.32, 13.1, 0.51], ["Si", 1.88, 2, 4, 2.27, 2.29, 12.9, 0.62], ["Si", 3.58, 2, 4, 2.27, 2.32, 13.1, 0.57], ["Co", 3.11, 2, 8, 2.18, 2.3, 10.5, -1.18], ["Si", 2.75, 2, 4, 2.23, 2.28, 13.5, 0.72], ["Co", "bulk", null, 8, 2.3, 2.3, 10.6, -1.16], ["Si", "bulk", null, 4, 2.3, 2.3, 13.5, 0.58]]}, "r²SCAN_other_forms": [{"repeat_in_coincidence_cells": 1, "boundary_energy_J_m2": 0.979, "excess_volume_A3_per_A2": 0.04}, {"repeat_in_coincidence_cells": 2, "boundary_energy_J_m2": 1.168, "excess_volume_A3_per_A2": 0.02}], "r²SCAN_structure": {"about": "The relaxed bicrystal, in Cartesian Å. One boundary lies at z = 12.49, and the other at about 0.", "cell": [[3.759, 0.0, 0.0], [0.0, 11.276, 0.0], [0.0, 0.0, 24.979]], "atoms": ["Si 0.94 6.16 0.24", "Co 2.82 4.99 0.60", "Si 0.94 3.66 0.82", "Si 2.82 9.24 1.07", "Co 0.94 8.09 1.35", "Si 2.82 6.86 1.88", "Si 0.94 1.27 1.99", "Co 2.82 0.00 2.10", "Si 0.94 9.98 2.72", "Si 2.82 4.38 2.75", "Co 0.94 3.13 3.11", "Si 2.82 1.87 3.58", "Si 0.94 7.50 3.62", "Co 2.82 6.27 4.07", "Si 2.82 10.66 4.41", "Si 0.94 5.00 4.50", "Co 0.94 9.41 4.88", "Si 0.94 2.52 5.36", "Si 2.82 8.15 5.39", "Co 2.82 1.26 5.76", "Si 0.94 0.00 6.22", "Si 2.82 5.63 6.27", "Co 0.94 4.38 6.73", "Si 0.94 8.76 7.10", "Si 2.82 3.11 7.13", "Co 2.82 7.50 7.61", "Si 2.82 0.63 7.99", "Si 0.94 6.25 8.08", "Co 0.94 10.65 8.42", "Si 2.82 9.42 8.87", "Si 0.94 3.77 8.91", "Co 2.82 2.50 9.38", "Si 0.94 1.25 9.74", "Si 2.82 6.93 9.77", "Co 0.94 5.64 10.39", "Si 2.82 4.37 10.50", "Si 0.94 10.05 10.61", "Co 2.82 8.82 11.14", "Si 0.94 7.67 11.42", "Si 2.82 1.98 11.67", "Co 0.94 0.65 11.89", "Si 2.82 10.75 12.25", "Si 2.82 5.12 12.73", "Co 0.94 6.29 13.09", "Si 2.82 7.62 13.31", "Si 0.94 2.03 13.56", "Co 2.82 3.18 13.84", "Si 0.94 4.42 14.37", "Si 2.82 10.01 14.48", "Co 0.94 11.27 14.59", "Si 2.82 1.29 15.21", "Si 0.94 6.89 15.24", "Co 2.82 8.14 15.60", "Si 0.94 9.41 16.06", "Si 2.82 3.78 16.11", "Co 0.94 5.01 16.56", "Si 0.94 0.62 16.90", "Si 2.82 6.27 16.99", "Co 2.82 1.87 17.37", "Si 2.82 8.75 17.85", "Si 0.94 3.12 17.88", "Co 0.94 10.02 18.25", "Si 2.82 11.27 18.71", "Si 0.94 5.64 18.76", "Co 2.82 6.90 19.22", "Si 2.82 2.51 19.59", "Si 0.94 8.16 19.62", "Co 0.94 3.77 20.10", "Si 0.94 10.64 20.48", "Si 2.82 5.02 20.57", "Co 2.82 0.63 20.91", "Si 0.94 1.86 21.36", "Si 2.82 7.51 21.40", "Co 0.94 8.77 21.87", "Si 2.82 10.02 22.23", "Si 0.94 4.34 22.26", "Co 2.82 5.64 22.88", "Si 0.94 6.90 22.99", "Si 2.82 1.22 23.10", "Co 0.94 2.46 23.63", "Si 2.82 3.60 23.91", "Si 0.94 9.29 24.16", "Co 2.82 10.62 24.38", "Si 0.94 0.52 24.74"]}, "notes_on_the_results": {"doubts": ["So one of another composition may be lower."]}, "run_times": ["search for the boundary's low forms, on the learned potential NEP89 (in LAMMPS) and the learned potential PET-MAD, 2 runs: 436 to 462 s each on 16 vCPUs (Intel Xeon).", "r²SCAN relaxation of the bulk, in our DFT code (3 atoms): 19 s on 16 vCPUs (AMD EPYC).", "r²SCAN relaxation of one form of the boundary, with single points of it and of the perfect crystal, in our DFT code, 3 runs (84 to 90 atoms): 133 to 355 s each on 16 vCPUs (AMD EPYC).", "r²SCAN relaxation of one form of the boundary, with single points of it and of the perfect crystal, in our DFT code (168 atoms): 262 s on 32 vCPUs (AMD EPYC).", "choice of the supercell (252 atoms): 1 s on 16 vCPUs (Intel Xeon).", "r²SCAN relaxation of the boundary's supercell, in our DFT code, 2 runs (252 atoms): 39 to 124 s each on 32 vCPUs (AMD EPYC).", "search for the weakest cut, on the learned potential PET-MAD (84 atoms): 175 s on 16 vCPUs (AMD EPYC).", "r²SCAN relaxation and single point of the cleaved cell, in our DFT code (84 atoms): 750 s on 16 vCPUs (AMD EPYC).", "r²SCAN single points of the bicrystal and the perfect crystal, in our DFT code, 2 runs (84 atoms): 452 to 497 s each on 16 vCPUs (AMD EPYC).", "PBEsol relaxation of the bulk, in our DFT code (3 atoms): 15 s on 16 vCPUs (AMD EPYC).", "PBEsol single points of the bicrystal and the perfect crystal, in our DFT code (84 atoms): 127 s on 16 vCPUs (AMD EPYC).", "PBEsol single point of the cleaved cell, in our DFT code (84 atoms): 221 s on 16 vCPUs (AMD EPYC).", "RPBE relaxation of the bulk, in our DFT code (3 atoms): 15 s on 16 vCPUs (AMD EPYC).", "RPBE single points of the bicrystal and the perfect crystal, in our DFT code (84 atoms): 135 s on 16 vCPUs (AMD EPYC).", "RPBE single point of the cleaved cell, in our DFT code (84 atoms): 243 s on 16 vCPUs (AMD EPYC).", "r²SCAN single points of the bicrystal and the perfect crystal, in our DFT code (168 atoms): 1,071 s on 32 vCPUs (AMD EPYC)."]}